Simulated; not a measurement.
{"formula": "Ba4YRe2O12", "space_group": "R-3m", "property": "magnetic ground state among collinear orders", "method": {"name": "r²SCAN", "program": "dft", "known_error": "On oxides and halides that come out as metals without a U in our tests, it told rightly whether a magnet has a net moment or is an antiferromagnet in 25 of 44, and gave moments to 32 of 38 that have no magnetic order. Its competing phases and elements may have used any of our builds. Put on one zero, their energies agreed within 0.13 meV per atom in nine of ten, but about one magnetic run in fifty ended in another state."}, "notes": ["The moments are spins alone, and a site's is that within a sphere whose radius is about 0.4 of its atom's shortest bond.", "The values with spin–orbit coupling rest on a further run, with no atom moved and the spins started along c. All the others leave it out.", "The polarisation is averaged over about 0.1 eV.", "Without a U, r²SCAN can turn an insulating oxide or halide with moments into a metal.", "r²SCAN can give a metal moments that are too large, or that the real one lacks, and can choose the wrong order."], "caution": "Some of these results are doubtful; see the notes after them.", "values": {"magnetic_order": "ferromagnetic", "kind_of_order_is_decided_in_this_method": true, "net_moment_μB_per_formula_unit": 1.0, "magnetisation_T": 0.042, "site_moments_μB": {"Re": 0.21}, "spin_polarisation_at_fermi_level_percent": 96, "whole_band_gap_of_the_insulating_spin_eV": 2.75, "with_spin_orbit": {"sizes_of_spin_moments_μB": {"Re": 0.19}, "net_spin_moment_μB_per_formula_unit": 0.93}, "without_it_on_the_same_k_points": {"sizes_of_spin_moments_μB": {"Re": 0.21}, "net_spin_moment_μB_per_formula_unit": 1.0}, "list_of_orders": [{"order": "parallel spins", "energy_meV_per_magnetic_atom": 0}, {"order": "spins opposed in all of the Re–Re pairs at 4.41 Å and none at 6.02 Å", "energy_meV_per_magnetic_atom": 11.0}, {"order": "spins opposed in none of the Re–Re pairs at 4.41 Å and all at 6.02 Å", "energy_meV_per_magnetic_atom": 12.3}, {"order": "no moments", "energy_meV_per_magnetic_atom": 14.9}]}, "structure": {"cell": {"a": 5.833, "c": 28.207}, "sites": [["Ba", "6c", 0, 0, 0.134], ["Ba", "6c", 0, 0, 0.2885], ["Y", "3a", 0, 0, 0], ["Re", "6c", 0, 0, 0.4219], ["O", "18h", 0.1536, 0.8464, 0.6212], ["O", "18h", 0.1562, 0.8438, 0.455]], "relaxed_in": "r²SCAN", "starting_structure": "a guess, made by putting other elements into another crystal's structure, and relaxing or resizing it with learned potentials"}, "ground_state": {"method": "r²SCAN", "program": "dft", "energy_above_hull_meV_per_atom": 0}, "notes_on_the_results": {"notes": ["By their coarse meshes of k-points, the list's energies can be several meV off.", "This is the lowest state found from 14 collinear starts. The list's distances and energies, per Re, are from rougher runs with fewer k-points, on the structure relaxed from parallel spins. With the two compared states relaxed and with the full k-points, the best other state lies 12.7 meV per Re higher.", "The Re ions lie on a symmetry axis and, by a rough count from the net moment, may have their d level partly filled. Uniform strains that split it led to no clearly lower state, but no run started from a Jahn–Teller distortion that alternates from ion to ion. So r²SCAN could have missed a gap that needs such a distortion, or an order of the orbitals or charges.", "The ground state's Fermi level lies about 0.2 eV above a gap of about 2.4 eV, with 1 electron between them for every 19 atoms. It is a half-metal, with its gap in the minority spin.", "Spin–orbit coupling takes the ground state's density of states at the Fermi level from 0.28 to 0.33 per eV per atom."]}}